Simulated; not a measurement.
{"material": "I-42d MgSiAs₂(110) on R-3m RbPrSe₂(10-11)", "family": "junctions of semiconductors and insulators", "design": {"substrate": "RbPrSe2", "film": "MgSiAs2", "fit": 1}, "method": "One abrupt interface between two stoichiometric slabs in vacuum, at 0 K, with the film strained to the substrate. Indices are on the axes of each space group's standard setting. Each crystal was relaxed beforehand in r²SCAN+rVV10 in VASP. The learned potential PET-MAD ranked its faces and endings, and with D3 chose the arrangement, and but for magnetic metals and some other magnets set the film's thinning and inner displacements and each slab's far face, which DFT holds as they are. r²SCAN+rVV10 in our DFT code (PAW, 480 eV, dipole correction) relaxed up to 6 Å on each side of the interface, and the same atoms of each slab alone, for up to three pairs of endings. The values are those of the pair with the highest work of separation less the cost of its two cuts, which is the potential's less what the bare slabs gain in DFT. Band edges are those of the unstrained bulk crystals in HSE06, plus any spin–orbit shift from r²SCAN in VASP, lined up by the atoms' potentials in each slab's middle, and followed to the interface along any field there.", "check_against_measurements": {"summary": "The valence offsets were compared with published measurements on 103 pairs, whatever face was measured, and the conduction offsets on 40, many of them derived from measured gaps. They were 0.91 and 0.93 eV off (root mean square). Half of the valence offsets were within 0.38 eV, but 19 missed by over 1 eV, and the worst by 3.9 eV. Sorted afterwards, those with a face that is said to be made neutral by a partly filled plane, or with a warning of a field, did no better than predicting no change, and those with a gap of over 6 eV were about 1.2 eV off. The work and the dipole are unchecked. About a fifth of the library was added after this comparison: most of its magnets, ordered alloys and semimetals, every crystal of over 24 atoms, and those with Pr, Nd or a noble gas.", "properties": {"valence offset": {"bar": "missed, with a mean error in a change of 0.92 eV, against a bar of 0.35 and 1.76 for predicting no change", "least_change_taken_as_resolved": "0.95 eV"}, "conduction offset": {"bar": "missed, with a mean error in a change of 0.70 eV, against a bar of 0.35 and 1.42 for predicting no change", "least_change_taken_as_resolved": "0.95 eV"}}}, "known_limit": "Our DFT code often warns that a k-mesh, which is shifted off Γ, lacks the crystal's symmetry. For 107 bulk crystals with that warning, the HSE06 gaps were within 0.1 eV of VASP's. Its effect on the slabs is untested.", "warnings": ["The 4f electrons of Pr are held in the core, as for a trivalent atom, by pslibrary's PAW files with an added f projector that was set by agreement with VASP.", "In real RbPrSe₂, 4f levels can lie inside this gap, which may then be narrower, and neither code has them.", "Nothing tests how far the two crystals would react in time, or whether this interface could be grown. Other faces, endings or oxygen contents can give very different values."], "caution": "Some of these results are doubtful; see the notes after them.", "substrate": {"formula": "RbPrSe2", "space_group": "R-3m", "lattice_lengths_A": [4.378, 4.378, 23.768], "face": "(10-11)", "cells_in_the_ending": 2, "outer_planes_before_relaxing": "Rb, Se₂ at 0.9 Å, Pr₂ at 1.9 Å, Se₂ at 2.9 Å", "on_the_relaxed_bare_face": "each element's outermost atom lies at a depth of 0.0 Å for Rb, 0.9 Å for Se and 2.1 Å for Pr", "hse06_gap_eV": 2.51, "r2scan_rvv10_gap_without_spin_orbit_coupling_eV": 2.19, "spin_orbit_coupling_included": true, "bare_ionisation_energy_eV": 4.67, "bare_electron_affinity_eV": 2.15}, "film": {"formula": "MgSiAs2", "space_group": "I-42d", "lattice_lengths_A": [5.901, 5.901, 10.67], "face": "(110)", "cells_in_the_ending": 1, "outer_planes_before_relaxing": "MgSiAs, As at 0.3 Å, MgSiAs at 2.2 Å, As at 2.4 Å", "on_the_relaxed_bare_face": "each element's outermost atom lies at a depth of 0.0 Å for As, 0.7 Å for Mg and 0.9 Å for Si", "note": "The lattice lengths are the unstrained crystal's, and the bare levels the strained film's.", "hse06_gap_eV": 1.76, "r2scan_rvv10_gap_without_spin_orbit_coupling_eV": 1.47, "spin_orbit_coupling_included": true, "bare_ionisation_energy_eV": 5.63, "bare_electron_affinity_eV": 3.87}, "fit": "3 cells of MgSiAs₂(110) on 4 of RbPrSe₂(10-11), with [1-10] along [1-210], in 140.5 Å² and 212 atoms; the film is strained by +4.9% and +0.3% in the plane and −1.4% along its normal", "values": {"valence_offset_eV": 0.86, "conduction_offset_eV": 0.1, "work_of_separation_J_per_m2": 0.57, "shortest_distance_across_A": 2.34, "interface_dipole_eV": 1.82, "alignment": "between types I and II, as the two conduction edges are nearly level"}, "standard_errors": {}, "definitions": {"valence_offset_eV": "The film's valence edge less the substrate's.", "conduction_offset_eV": "The film's conduction edge less the substrate's.", "work_of_separation_J_per_m2": "The energy to part the interface into two relaxed slabs, with the film still strained.", "shortest_distance_across_A": "The shortest distance between an atom of the substrate and one of the film.", "interface_dipole_eV": "How far joining raises the film's levels against the substrate's, from where a common vacuum level puts them."}, "search": ["the learned potential PET-MAD, with D3's dispersion, relaxed 32 placings, and has a work of separation of 0.61 J/m² for this one", "RbPrSe₂(10-11) is made neutral by a partly filled outer plane, and ends, before relaxing and in 2 cells of its face, in Rb, Se₂ at 0.9 Å, Pr₂ at 1.9 Å, Se₂ at 2.9 Å", "MgSiAs₂ ends, before relaxing and in one cell of its face, in MgSiAs, As at 0.3 Å, MgSiAs at 2.2 Å, As at 2.4 Å", "the potential has no spin, and was given La in place of Pr"], "other_endings": [], "bonding": "shortest distance across 2.34 Å (Si–Se, the film's atom first); contacts within 1.17 times their covalent radii and 0.7 Å of both atoms' shortest: Si–Se 1.4 per nm² at 2.34–2.37 Å, Mg–Se 1.4 per nm² at 2.57–2.61 Å, As–Pr 2.8 per nm² at 3.00–3.47 Å, As–Rb 4.3 per nm² at 3.16–3.86 Å, Si–Rb 0.7 per nm² at 3.56 Å, Mg–Rb 0.7 per nm² at 3.62 Å", "structure": {"cell_A": [[-8.756, 0.0, 0.0], [4.378, -16.045, 0.0], [0.0, 0.0, 56.0]], "symbols": "Rb Se Se Pr Pr Se Se Rb Rb Se Se Pr Pr Se Se Rb Rb Se Se Pr Pr Se Se Rb Rb Se Se Pr Pr Se Se Rb Rb Se Se Pr Pr Se Se Rb Rb Se Se Pr Pr Se Se Rb Rb Se Se Pr Pr Se Se Rb Rb Se Se Pr Pr Se Se Rb Rb Se Se Pr Pr Se Se Rb Rb Se Se Pr Pr Se Se Rb As Mg Si As As Mg Si As As Mg Si As As Mg Si As As Mg Si As As Mg Si As As Mg Si As As Mg Si As As Mg Si As As Mg Si As As Mg Si As As Mg Si As As Mg Si As As Mg Si As As Mg Si As As Mg Si As As Mg Si As As Mg Si As As Mg Si As As Mg Si As As Mg Si As As Mg Si As As Mg Si As As Mg Si As As Mg Si As As Mg Si As As Mg Si As As Mg Si As As Mg Si As As Mg Si As As Mg Si As As Mg Si As As Mg Si As", "substrate_atoms": 80, "positions_from_the_learned_potential_A": [[-2.22, -2.81, 7.49], [-0.04, -0.48, 8.41], [-4.34, -0.42, 8.37], [-4.39, -7.0, 9.5], [0.02, -6.91, 9.54], [-2.21, -4.98, 10.34], [-6.54, -5.05, 10.4], [0.04, -2.5, 11.2], [-4.42, -2.48, 11.18], [-4.37, -7.98, 12.24], [-0.01, -7.99, 12.24], [-2.19, -6.1, 13.19], [-6.57, -6.1, 13.19], [0.0, -4.3, 14.18], [-4.38, -4.3, 14.18], [-6.57, -1.79, 15.06], [-2.19, -1.79, 15.06], [-2.19, -7.31, 15.94], [-6.57, -7.31, 15.94], [0.0, -5.5, 16.93], [-4.38, -5.5, 16.93], [-6.57, -3.7, 17.92], [-2.19, -3.7, 17.92], [-4.38, -1.19, 18.8], [0.0, -1.19, 18.8], [0.0, -6.71, 19.68], [-4.38, -6.71, 19.68], [-6.62, -4.91, 20.72], [-2.26, -4.91, 20.7], [-4.47, -3.14, 21.75], [-0.06, -3.08, 21.59], [-2.07, -0.58, 22.46], [-6.47, -0.59, 22.36], [-6.88, -5.93, 23.68], [-2.42, -5.94, 23.54], [-4.66, -4.19, 24.57], [-0.32, -3.99, 24.44], [-2.61, -2.26, 25.21], [-7.09, -1.86, 25.23], [-1.95, -8.62, 25.36], [-0.03, -10.84, 7.49], [2.15, -8.51, 8.41], [-2.15, -8.44, 8.37], [-2.2, -15.02, 9.5], [2.21, -14.94, 9.54], [-0.03, -13.0, 10.34], [-4.35, -13.07, 10.4], [2.23, -10.52, 11.2], [-2.23, -10.5, 11.18], [-2.18, -16.01, 12.24], [2.18, -16.01, 12.24], [0.0, -14.12, 13.19], [-4.38, -14.12, 13.19], [2.19, -12.32, 14.18], [-2.19, -12.32, 14.18], [-4.38, -9.81, 15.06], [0.0, -9.81, 15.06], [0.0, -15.33, 15.94], [-4.38, -15.33, 15.94], [2.19, -13.53, 16.93], [-2.19, -13.53, 16.93], [-4.38, -11.73, 17.92], [0.0, -11.73, 17.92], [-2.19, -9.22, 18.8], [2.19, -9.22, 18.8], [2.19, -14.73, 19.68], [-2.19, -14.73, 19.68], [-4.3, -12.89, 20.71], [0.05, -12.91, 20.7], [-2.09, -11.08, 21.84], [2.26, -11.17, 21.81], [0.13, -8.6, 22.54], [-4.64, -8.58, 23.0], [-4.12, -14.28, 23.34], [0.19, -14.29, 23.35], [-1.93, -12.62, 24.53], [2.5, -12.69, 24.49], [0.47, -10.89, 25.68], [-4.13, -10.96, 25.47], [-0.11, -16.03, 26.24], [-1.28, -3.12, 48.51], [-7.71, -2.09, 47.74], [-3.07, -2.08, 47.66], [-5.17, -3.13, 48.12], [1.25, -5.56, 46.28], [-1.15, -4.33, 46.16], [-5.45, -4.32, 46.1], [-7.83, -0.28, 45.89], [-5.65, -2.95, 44.15], [-3.3, -1.64, 44.03], [-7.66, -1.66, 43.99], [-0.93, -2.94, 43.89], [-7.49, -0.26, 42.1], [3.27, -15.05, 41.96], [-1.11, -4.31, 41.96], [0.91, -5.61, 41.82], [-1.28, -2.93, 40.04], [-7.67, -1.67, 39.9], [-3.29, -1.64, 39.9], [-5.31, -2.93, 39.76], [1.26, -5.61, 37.98], [-1.1, -15.05, 37.84], [3.27, -15.01, 37.84], [-7.85, -0.26, 37.7], [-5.66, -2.93, 35.93], [-3.3, -1.67, 35.79], [-7.67, -1.64, 35.79], [-0.93, -2.93, 35.65], [-7.49, -0.26, 33.87], [3.27, -15.05, 33.73], [-1.11, -4.31, 33.73], [0.91, -5.61, 33.59], [-1.28, -2.94, 31.79], [-7.78, -1.51, 31.53], [-3.29, -1.62, 31.64], [-5.39, -2.73, 31.68], [1.44, -5.74, 30.01], [-1.25, -15.06, 29.53], [3.15, -15.09, 29.35], [-7.92, -0.41, 29.07], [-5.49, -3.39, 27.8], [-2.73, -2.68, 27.79], [-7.58, -2.27, 27.49], [-0.38, -4.02, 27.45], [-1.28, -13.81, 48.51], [1.05, -12.79, 47.74], [-3.07, -12.78, 47.66], [3.59, -13.82, 48.12], [-3.13, -0.21, 46.28], [-1.15, -15.02, 46.16], [3.31, -15.01, 46.1], [0.92, -10.98, 45.89], [3.11, -13.65, 44.15], [-3.3, -12.34, 44.03], [1.09, -12.36, 43.99], [-0.93, -13.64, 43.89], [1.26, -10.96, 42.1], [-1.1, -9.7, 41.96], [-1.11, -15.01, 41.96], [-3.47, -0.26, 41.82], [-1.28, -13.63, 40.04], [1.08, -12.37, 39.9], [-3.29, -12.34, 39.9], [3.45, -13.63, 39.76], [-3.12, -0.26, 37.98], [-5.48, -9.7, 37.84], [-1.11, -9.66, 37.84], [0.91, -10.96, 37.7], [3.1, -13.63, 35.93], [-3.3, -12.37, 35.79], [1.08, -12.34, 35.79], [-0.93, -13.63, 35.65], [1.26, -10.96, 33.87], [-1.1, -9.7, 33.73], [-1.11, -15.01, 33.73], [-3.47, -0.26, 33.59], [-1.3, -13.64, 31.75], [1.1, -12.31, 31.58], [-3.35, -12.28, 31.58], [3.44, -13.73, 31.36], [-3.16, -0.5, 29.53], [-5.65, -9.22, 29.26], [-1.16, -9.47, 29.66], [0.85, -10.73, 29.45], [2.62, -13.59, 27.52], [-3.77, -12.15, 27.72], [0.53, -12.21, 27.64], [-1.45, -13.44, 27.51], [-5.66, -8.47, 48.51], [-3.33, -7.44, 47.74], [1.31, -7.43, 47.66], [-0.79, -8.47, 48.12], [-3.13, -10.91, 46.28], [-5.53, -9.68, 46.16], [-1.07, -9.66, 46.1], [-3.45, -5.63, 45.89], [-1.27, -8.3, 44.15], [1.07, -6.99, 44.03], [-3.28, -7.01, 43.99], [-5.31, -8.29, 43.89], [-3.12, -5.61, 42.1], [-5.48, -4.35, 41.96], [-5.48, -9.66, 41.96], [-3.47, -10.96, 41.82], [-5.66, -8.28, 40.04], [-3.3, -7.02, 39.9], [1.08, -6.99, 39.9], [-0.93, -8.28, 39.76], [-3.12, -10.96, 37.98], [-1.1, -4.35, 37.84], [-5.48, -4.31, 37.84], [-3.47, -5.61, 37.7], [-1.28, -8.28, 35.93], [1.08, -7.02, 35.79], [-3.29, -6.99, 35.79], [-5.31, -8.28, 35.65], [-3.12, -5.61, 33.87], [-5.48, -4.35, 33.73], [-5.48, -9.66, 33.73], [-3.47, -10.96, 33.59], [-5.66, -8.35, 31.8], [-3.28, -7.13, 31.8], [1.12, -7.1, 31.83], [-0.91, -8.27, 31.67], [-3.28, -10.63, 29.81], [-0.92, -4.77, 29.87], [-5.47, -4.29, 29.97], [-3.44, -5.42, 29.82], [-1.22, -7.58, 28.23], [-6.93, -5.83, 27.48], [-3.48, -7.06, 28.25], [-5.19, -7.76, 26.95]], "relaxed_positions_A": [[-2.22, -2.81, 7.49], [-0.04, -0.48, 8.41], [-4.34, -0.42, 8.37], [-4.39, -7.0, 9.5], [0.02, -6.91, 9.54], [-2.21, -4.98, 10.34], [-6.54, -5.05, 10.4], [0.04, -2.5, 11.2], [-4.42, -2.48, 11.18], [-4.37, -7.98, 12.24], [-0.01, -7.99, 12.24], [-2.19, -6.1, 13.19], [-6.57, -6.1, 13.19], [0.0, -4.3, 14.18], [-4.38, -4.3, 14.18], [-6.57, -1.79, 15.06], [-2.19, -1.79, 15.06], [-2.19, -7.31, 15.94], [-6.57, -7.31, 15.94], [0.0, -5.5, 16.93], [-4.38, -5.5, 16.93], [-6.57, -3.7, 17.92], [-2.19, -3.7, 17.92], [-4.38, -1.19, 18.8], [0.0, -1.19, 18.8], [0.0, -6.71, 19.68], [-4.38, -6.71, 19.68], [-6.62, -4.92, 20.7], [-2.24, -4.92, 20.68], [-4.45, -3.15, 21.7], [-0.05, -3.09, 21.58], [-2.05, -0.59, 22.44], [-6.47, -0.6, 22.33], [-6.87, -5.93, 23.63], [-2.43, -5.94, 23.5], [-4.65, -4.17, 24.47], [-0.33, -4.03, 24.4], [-2.61, -2.28, 25.16], [-7.09, -1.9, 25.17], [-1.96, -8.61, 25.38], [-0.03, -10.84, 7.49], [2.15, -8.51, 8.41], [-2.15, -8.44, 8.37], [-2.2, -15.02, 9.5], [2.21, -14.94, 9.54], [-0.03, -13.0, 10.34], [-4.35, -13.07, 10.4], [2.23, -10.52, 11.2], [-2.23, -10.5, 11.18], [-2.18, -16.01, 12.24], [2.18, -16.01, 12.24], [0.0, -14.12, 13.19], [-4.38, -14.12, 13.19], [2.19, -12.32, 14.18], [-2.19, -12.32, 14.18], [-4.38, -9.81, 15.06], [0.0, -9.81, 15.06], [0.0, -15.33, 15.94], [-4.38, -15.33, 15.94], [2.19, -13.53, 16.93], [-2.19, -13.53, 16.93], [-4.38, -11.73, 17.92], [0.0, -11.73, 17.92], [-2.19, -9.22, 18.8], [2.19, -9.22, 18.8], [2.19, -14.73, 19.68], [-2.19, -14.73, 19.68], [-4.31, -12.91, 20.69], [0.04, -12.93, 20.69], [-2.09, -11.12, 21.8], [2.26, -11.19, 21.77], [0.12, -8.63, 22.56], [-4.62, -8.6, 22.94], [-4.12, -14.3, 23.3], [0.2, -14.3, 23.31], [-1.94, -12.64, 24.47], [2.5, -12.68, 24.41], [0.46, -10.91, 25.59], [-4.12, -10.97, 25.39], [-0.1, -16.05, 26.19], [-1.29, -3.12, 48.46], [-7.72, -2.09, 47.68], [-3.07, -2.08, 47.61], [-5.17, -3.13, 48.06], [1.24, -5.56, 46.22], [-1.16, -4.33, 46.1], [-5.45, -4.32, 46.04], [-7.84, -0.28, 45.84], [-5.65, -2.95, 44.1], [-3.31, -1.65, 43.97], [-7.67, -1.66, 43.94], [-0.93, -2.95, 43.84], [-7.5, -0.26, 42.04], [3.27, -15.05, 41.9], [-1.11, -4.31, 41.9], [0.9, -5.61, 41.76], [-1.29, -2.94, 39.99], [-7.68, -1.67, 39.85], [-3.3, -1.64, 39.85], [-5.31, -2.94, 39.71], [1.26, -5.61, 37.93], [-1.11, -15.05, 37.79], [3.27, -15.01, 37.79], [-7.85, -0.26, 37.65], [-5.66, -2.94, 35.87], [-3.3, -1.67, 35.73], [-7.68, -1.64, 35.73], [-0.93, -2.94, 35.59], [-7.5, -0.26, 33.81], [3.27, -15.05, 33.67], [-1.11, -4.31, 33.68], [0.9, -5.61, 33.53], [-1.3, -2.97, 31.71], [-7.81, -1.52, 31.48], [-3.29, -1.63, 31.59], [-5.4, -2.71, 31.63], [1.42, -5.73, 29.95], [-1.27, -15.06, 29.47], [3.14, -15.09, 29.28], [-7.93, -0.42, 29.0], [-5.47, -3.39, 27.75], [-2.72, -2.68, 27.74], [-7.56, -2.3, 27.43], [-0.37, -4.01, 27.4], [-1.29, -13.82, 48.46], [1.04, -12.79, 47.68], [-3.07, -12.78, 47.61], [3.59, -13.83, 48.06], [-3.14, -0.22, 46.22], [-1.16, -15.03, 46.1], [3.3, -15.01, 46.04], [0.92, -10.98, 45.84], [3.1, -13.65, 44.1], [-3.31, -12.34, 43.97], [1.09, -12.36, 43.94], [-0.93, -13.64, 43.84], [1.26, -10.96, 42.04], [-1.11, -9.7, 41.9], [-1.11, -15.01, 41.9], [-3.48, -0.26, 41.76], [-1.29, -13.63, 39.99], [1.08, -12.37, 39.85], [-3.3, -12.34, 39.85], [3.44, -13.63, 39.71], [-3.12, -0.26, 37.93], [-5.49, -9.7, 37.79], [-1.11, -9.66, 37.79], [0.9, -10.96, 37.65], [3.09, -13.63, 35.87], [-3.3, -12.37, 35.73], [1.08, -12.34, 35.73], [-0.93, -13.63, 35.59], [1.26, -10.96, 33.81], [-1.11, -9.7, 33.67], [-1.11, -15.01, 33.68], [-3.48, -0.26, 33.53], [-1.31, -13.64, 31.7], [1.09, -12.32, 31.52], [-3.35, -12.28, 31.53], [3.44, -13.73, 31.3], [-3.17, -0.5, 29.48], [-5.65, -9.26, 29.23], [-1.17, -9.46, 29.59], [0.84, -10.74, 29.36], [2.62, -13.61, 27.42], [-3.78, -12.16, 27.65], [0.53, -12.23, 27.56], [-1.44, -13.45, 27.42], [-5.66, -8.47, 48.46], [-3.34, -7.44, 47.68], [1.3, -7.43, 47.61], [-0.79, -8.48, 48.06], [-3.14, -10.91, 46.22], [-5.54, -9.68, 46.1], [-1.08, -9.67, 46.04], [-3.46, -5.63, 45.84], [-1.27, -8.3, 44.1], [1.07, -6.99, 43.97], [-3.29, -7.01, 43.94], [-5.31, -8.29, 43.84], [-3.12, -5.61, 42.04], [-5.49, -4.35, 41.9], [-5.49, -9.66, 41.9], [-3.48, -10.96, 41.76], [-5.66, -8.29, 39.99], [-3.3, -7.02, 39.85], [1.08, -6.99, 39.85], [-0.93, -8.28, 39.71], [-3.12, -10.96, 37.93], [-1.11, -4.35, 37.79], [-5.49, -4.31, 37.79], [-3.48, -5.61, 37.65], [-1.29, -8.29, 35.87], [1.08, -7.02, 35.73], [-3.3, -6.99, 35.73], [-5.31, -8.28, 35.59], [-3.12, -5.61, 33.81], [-5.49, -4.35, 33.67], [-5.49, -9.66, 33.68], [-3.48, -10.96, 33.53], [-5.67, -8.36, 31.75], [-3.29, -7.16, 31.75], [1.13, -7.09, 31.78], [-0.91, -8.27, 31.61], [-3.27, -10.64, 29.75], [-0.96, -4.86, 29.8], [-5.51, -4.28, 29.93], [-3.5, -5.43, 29.78], [-1.22, -7.49, 28.24], [-6.93, -5.82, 27.43], [-3.5, -7.04, 28.18], [-5.19, -7.79, 26.91]], "largest_force_eV_per_A": 0.015}, "notes_on_the_results": {"warnings": ["RbPrSe₂'s bare levels, and so the dipole, are those of its partly filled plane, and may be far from a real surface's. So may the line-up, where the crystals hardly bond.", "The joined cell has rearranged, moving an atom of Mg in MgSiAs₂ by 1.4 Å, and another search could end elsewhere."]}, "run_times": ["structure search with the learned potential PET-MAD and D3 (212 atoms): 638 s on 16 vCPUs (AMD EPYC).", "r²SCAN+rVV10 potentials and edges of a bulk crystal in our DFT code, 2 runs (4 to 8 atoms): 6 to 14 s each on 16 vCPUs (AMD EPYC, Intel Xeon).", "HSE06 band edges of a bulk crystal in our DFT code (4 atoms): 21 s on 16 vCPUs (AMD EPYC).", "HSE06 band edges of a bulk crystal in our DFT code (8 atoms): 16 s on 16 vCPUs (AMD EPYC).", "r²SCAN+rVV10 relaxation of a slab in our DFT code, 3 runs (80 to 212 atoms): 103 to 1,016 s each on 16 vCPUs (AMD EPYC, Intel Xeon).", "r²SCAN+rVV10 single point of a slab in our DFT code, 3 runs (80 to 212 atoms): 112 to 991 s each on 16 vCPUs (Intel Xeon)."]}